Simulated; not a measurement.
{"material": "P-3m1 Hf₂N₂S(0001) on R-3m MgAl₂Se₄(0001)", "family": "junctions of semiconductors and insulators", "design": {"substrate": "MgAl2Se4", "film": "Hf2N2S", "fit": 1}, "method": "One abrupt interface between two stoichiometric slabs in vacuum, at 0 K, with the film strained to the substrate. Indices are on the axes of each space group's standard setting. Each crystal was relaxed beforehand in r²SCAN+rVV10 in VASP. The learned potential PET-MAD ranked its faces and endings, and with D3 chose the arrangement, and but for magnetic metals and some other magnets set the film's thinning and inner displacements and each slab's far face, which DFT holds as they are. r²SCAN+rVV10 in our DFT code (PAW, 480 eV, dipole correction) relaxed up to 6 Å on each side of the interface, and the same atoms of each slab alone, for up to three pairs of endings. The values are those of the pair with the highest work of separation less the cost of its two cuts, which is the potential's less what the bare slabs gain in DFT. Band edges are those of the unstrained bulk crystals in HSE06, plus any spin–orbit shift from r²SCAN in VASP, lined up by the atoms' potentials in each slab's middle, and followed to the interface along any field there.", "check_against_measurements": {"summary": "The valence offsets were compared with published measurements on 103 pairs, whatever face was measured, and the conduction offsets on 40, many of them derived from measured gaps. They were 0.91 and 0.93 eV off (root mean square). Half of the valence offsets were within 0.38 eV, but 19 missed by over 1 eV, and the worst by 3.9 eV. Sorted afterwards, those with a face that is said to be made neutral by a partly filled plane, or with a warning of a field, did no better than predicting no change, and those with a gap of over 6 eV were about 1.2 eV off. The work and the dipole are unchecked. About a fifth of the library was added after this comparison: most of its magnets, ordered alloys and semimetals, every crystal of over 24 atoms, and those with Pr, Nd or a noble gas.", "properties": {"valence offset": {"bar": "missed, with a mean error in a change of 0.92 eV, against a bar of 0.35 and 1.76 for predicting no change", "least_change_taken_as_resolved": "0.95 eV"}, "conduction offset": {"bar": "missed, with a mean error in a change of 0.70 eV, against a bar of 0.35 and 1.42 for predicting no change", "least_change_taken_as_resolved": "0.95 eV"}}}, "known_limit": "Our DFT code often warns that a k-mesh, which is shifted off Γ, lacks the crystal's symmetry. For 107 bulk crystals with that warning, the HSE06 gaps were within 0.1 eV of VASP's. Its effect on the slabs is untested.", "warnings": ["Nothing tests how far the two crystals would react in time, or whether this interface could be grown. Other faces, endings or oxygen contents can give very different values."], "substrate": {"formula": "MgAl2Se4", "space_group": "R-3m", "lattice_lengths_A": [3.874, 3.874, 38.571], "face": "(0001)", "cells_in_the_ending": 1, "outer_planes_before_relaxing": "Se, Al at 1.1 Å", "on_the_relaxed_bare_face": "each element's outermost atom lies at a depth of 0.0 Å for Se, 1.1 Å for Al and 4.8 Å for Mg", "hse06_gap_eV": 1.96, "r2scan_rvv10_gap_without_spin_orbit_coupling_eV": 1.75, "spin_orbit_coupling_included": true, "bare_ionisation_energy_eV": 5.38, "bare_electron_affinity_eV": 3.42}, "film": {"formula": "Hf2N2S", "space_group": "P-3m1", "lattice_lengths_A": [3.571, 3.571, 6.394], "face": "(0001)", "cells_in_the_ending": 1, "outer_planes_before_relaxing": "N, Hf at 0.4 Å, S at 2.3 Å", "on_the_relaxed_bare_face": "each element's outermost atom lies at a depth of 0.0 Å for N, 0.6 Å for Hf and 2.5 Å for S", "note": "The lattice lengths are the unstrained crystal's, and the bare levels the strained film's.", "hse06_gap_eV": 1.75, "r2scan_rvv10_gap_without_spin_orbit_coupling_eV": 1.18, "spin_orbit_coupling_included": true, "bare_ionisation_energy_eV": 6.15, "bare_electron_affinity_eV": 4.4}, "fit": "9 cells of Hf₂N₂S(0001) on 7 of MgAl₂Se₄(0001), with [1-210] along [41-50], in 91.0 Å² and 278 atoms; the film is strained by −4.3% and −4.3% in the plane and +3.2% along its normal", "values": {"valence_offset_eV": -0.64, "conduction_offset_eV": -0.85, "work_of_separation_J_per_m2": 0.27, "shortest_distance_across_A": 3.38, "interface_dipole_eV": 0.12, "alignment": "staggered (type II), with the lower conduction edge in Hf₂N₂S and the higher valence edge in MgAl₂Se₄"}, "standard_errors": {}, "definitions": {"valence_offset_eV": "The film's valence edge less the substrate's.", "conduction_offset_eV": "The film's conduction edge less the substrate's.", "work_of_separation_J_per_m2": "The energy to part the interface into two relaxed slabs, with the film still strained.", "shortest_distance_across_A": "The shortest distance between an atom of the substrate and one of the film.", "interface_dipole_eV": "How far joining raises the film's levels against the substrate's, from where a common vacuum level puts them."}, "search": ["the learned potential PET-MAD, with D3's dispersion, relaxed 32 placings, and has a work of separation of 0.27 J/m² for this one", "MgAl₂Se₄ ends, before relaxing and in one cell of its face, in Se, Al at 1.1 Å", "Hf₂N₂S ends, before relaxing and in one cell of its face, in N, Hf at 0.4 Å, S at 2.3 Å"], "other_endings": [], "bonding": "shortest distance across 3.38 Å (N–Se, the film's atom first); contacts within 1.17 times their covalent radii and 0.7 Å of both atoms' shortest: none", "structure": {"cell_A": [[-1.937, 10.065, 0.0], [-7.748, -6.71, 0.0], [0.0, 0.0, 64.0]], "symbols": "Se Al Se Mg Se Al Se Se Al Se Mg Se Al Se Se Al Se Mg Se Al Se Se Al Se Mg Se Al Se Se Al Se Mg Se Al Se Se Al Se Mg Se Al Se Se Al Se Mg Se Al Se Se Al Se Mg Se Al Se Se Al Se Mg Se Al Se Se Al Se Mg Se Al Se Se Al Se Mg Se Al Se Se Al Se Mg Se Al Se Se Al Se Mg Se Al Se Se Al Se Mg Se Al Se N Hf S Hf N N Hf S Hf N N Hf S Hf N N Hf S Hf N N Hf S Hf N N Hf S Hf N N Hf S Hf N N Hf S Hf N N Hf S Hf N N Hf S Hf N N Hf S Hf N N Hf S Hf N N Hf S Hf N N Hf S Hf N N Hf S Hf N N Hf S Hf N N Hf S Hf N N Hf S Hf N N Hf S Hf N N Hf S Hf N N Hf S Hf N N Hf S Hf N N Hf S Hf N N Hf S Hf N N Hf S Hf N N Hf S Hf N N Hf S Hf N N Hf S Hf N N Hf S Hf N N Hf S Hf N N Hf S Hf N N Hf S Hf N N Hf S Hf N N Hf S Hf N N Hf S Hf N N Hf S Hf N", "substrate_atoms": 98, "positions_from_the_learned_potential_A": [[-3.87, -2.25, 6.74], [-5.81, -1.13, 7.8], [-5.81, -1.12, 10.09], [-3.87, -2.24, 11.52], [-3.87, -0.0, 12.95], [-5.81, -3.36, 15.24], [-3.87, -2.24, 16.29], [-3.87, -0.0, 19.61], [-3.87, -2.24, 20.66], [-3.87, -2.24, 22.95], [-5.81, -3.36, 24.38], [-5.81, -1.12, 25.81], [-5.81, -1.13, 28.1], [-5.8, -3.38, 29.15], [-5.81, 1.1, 6.74], [-7.75, 2.22, 7.8], [-7.75, 2.24, 10.09], [-5.81, 1.12, 11.52], [-5.81, 3.36, 12.95], [-7.75, 0.0, 15.24], [-5.81, 1.12, 16.29], [-5.81, 3.36, 19.61], [-5.81, 1.12, 20.66], [-5.81, 1.12, 22.95], [-7.75, -0.0, 24.38], [-7.75, 2.23, 25.81], [-7.76, 2.23, 28.1], [-7.75, -0.02, 29.12], [-1.93, 1.1, 6.74], [-3.87, 2.22, 7.8], [-3.87, 2.24, 10.09], [-1.94, 1.12, 11.52], [-1.94, 3.36, 12.95], [-3.87, 0.0, 15.24], [-1.94, 1.12, 16.29], [-1.94, 3.36, 19.61], [-1.94, 1.12, 20.66], [-1.94, 1.12, 22.95], [-3.87, -0.0, 24.38], [-3.87, 2.24, 25.81], [-3.88, 2.24, 28.1], [-3.87, 0.0, 29.13], [-3.87, 4.46, 6.74], [-5.81, 5.58, 7.8], [-5.81, 5.59, 10.09], [-3.87, 4.47, 11.52], [-3.87, 6.71, 12.95], [-5.81, 3.36, 15.24], [-3.87, 4.47, 16.29], [-3.87, 6.71, 19.61], [-3.87, 4.47, 20.66], [-3.87, 4.47, 22.95], [-5.81, 3.36, 24.38], [-5.81, 5.59, 25.8], [-5.81, 5.58, 28.09], [-5.83, 3.35, 29.13], [-7.74, 4.46, 6.74], [-7.75, -4.49, 7.8], [-7.75, -4.47, 10.09], [-7.75, 4.47, 11.52], [-5.81, -3.36, 12.95], [-0.0, 0.0, 15.24], [-7.75, 4.47, 16.29], [-5.81, -3.36, 19.61], [-7.75, 4.47, 20.66], [-7.75, 4.47, 22.95], [0.0, 0.0, 24.38], [-7.75, -4.48, 25.82], [-7.75, -4.48, 28.11], [-0.02, -0.01, 29.15], [-7.74, -2.25, 6.74], [-1.93, 5.58, 7.8], [-1.94, 5.59, 10.09], [-7.75, -2.24, 11.52], [-7.75, -0.0, 12.95], [-1.94, 3.36, 15.24], [-7.75, -2.24, 16.29], [-7.75, -0.0, 19.61], [-7.75, -2.24, 20.66], [-7.75, -2.24, 22.95], [-1.94, 3.36, 24.38], [-1.94, 5.59, 25.8], [-1.94, 5.59, 28.09], [-1.93, 3.36, 29.16], [-1.93, 7.81, 6.74], [-1.93, -1.13, 7.8], [-1.94, -1.12, 10.09], [-1.94, 7.83, 11.52], [-0.0, -0.0, 12.95], [-3.87, 6.71, 15.24], [-1.94, 7.83, 16.29], [-0.0, -0.0, 19.61], [-1.94, 7.83, 20.66], [-1.94, 7.83, 22.95], [-3.87, 6.71, 24.38], [-1.94, -1.12, 25.8], [-1.94, -1.13, 28.09], [-3.88, 6.7, 29.14], [-0.68, 0.24, 57.26], [-8.43, 3.97, 56.64], [-9.07, 2.11, 54.72], [-0.68, 0.24, 52.8], [-8.43, 3.97, 52.29], [-0.68, 0.24, 50.55], [-8.42, 3.97, 50.04], [-9.07, 2.1, 48.12], [-0.68, 0.24, 46.2], [-8.43, 3.97, 45.69], [-0.68, 0.24, 43.95], [-8.42, 3.97, 43.44], [-9.07, 2.1, 41.52], [-0.68, 0.24, 39.6], [-8.43, 3.97, 39.09], [-0.68, 0.24, 37.37], [-8.43, 3.97, 36.85], [-9.07, 2.11, 34.94], [-0.67, 0.24, 33.0], [-8.41, 3.97, 32.4], [-3.91, 1.36, 57.26], [-1.97, 1.73, 56.64], [-2.61, -0.13, 54.72], [-3.91, 1.36, 52.8], [-1.97, 1.73, 52.29], [-3.91, 1.36, 50.55], [-1.97, 1.73, 50.04], [-2.61, -0.13, 48.12], [-3.91, 1.36, 46.2], [-1.97, 1.73, 45.69], [-3.91, 1.36, 43.95], [-1.97, 1.73, 43.44], [-2.61, -0.13, 41.52], [-3.91, 1.36, 39.6], [-1.97, 1.73, 39.09], [-3.9, 1.36, 37.37], [-1.97, 1.73, 36.85], [-2.61, -0.13, 34.94], [-3.9, 1.35, 33.04], [-1.97, 1.72, 32.39], [-7.13, 2.48, 57.26], [-5.2, 2.85, 56.64], [-5.84, 0.99, 54.72], [-7.14, 2.48, 52.8], [-5.2, 2.85, 52.29], [-7.13, 2.48, 50.55], [-5.2, 2.85, 50.04], [-5.84, 0.99, 48.12], [-7.13, 2.48, 46.2], [-5.2, 2.85, 45.69], [-7.13, 2.48, 43.95], [-5.2, 2.85, 43.44], [-5.84, 0.99, 41.52], [-7.13, 2.48, 39.6], [-5.2, 2.85, 39.09], [-7.13, 2.48, 37.37], [-5.2, 2.85, 36.85], [-5.84, 0.99, 34.95], [-7.13, 2.49, 33.05], [-5.19, 2.85, 32.43], [-1.32, 3.59, 57.26], [-7.13, -2.74, 56.64], [-7.78, -4.6, 54.72], [-1.32, 3.59, 52.8], [-7.13, -2.74, 52.29], [-1.32, 3.59, 50.55], [-7.13, -2.74, 50.04], [-7.78, -4.61, 48.12], [-1.32, 3.6, 46.2], [-7.13, -2.74, 45.69], [-1.32, 3.59, 43.95], [-7.13, -2.74, 43.44], [-7.78, -4.61, 41.52], [-1.32, 3.6, 39.6], [-7.13, -2.74, 39.09], [-1.32, 3.6, 37.37], [-7.13, -2.74, 36.85], [-7.78, -4.61, 34.92], [-1.33, 3.6, 33.0], [-7.14, -2.73, 32.4], [-4.55, 4.71, 57.26], [-2.61, 5.08, 56.64], [-3.26, 3.23, 54.72], [-4.55, 4.71, 52.8], [-2.61, 5.09, 52.29], [-4.55, 4.71, 50.55], [-2.61, 5.08, 50.04], [-3.26, 3.22, 48.12], [-4.55, 4.71, 46.2], [-2.61, 5.09, 45.69], [-4.55, 4.71, 43.95], [-2.61, 5.08, 43.44], [-3.26, 3.22, 41.52], [-4.55, 4.71, 39.6], [-2.61, 5.09, 39.09], [-4.55, 4.72, 37.37], [-2.61, 5.09, 36.85], [-3.25, 3.22, 34.93], [-4.55, 4.72, 33.04], [-2.62, 5.1, 32.4], [-5.84, -4.24, 57.26], [-5.84, 6.2, 56.64], [-6.49, 4.34, 54.72], [-5.84, -4.23, 52.8], [-5.84, 6.2, 52.29], [-5.84, -4.23, 50.55], [-5.84, 6.2, 50.04], [-6.49, 4.34, 48.12], [-5.84, -4.23, 46.2], [-5.84, 6.2, 45.69], [-5.84, -4.23, 43.95], [-5.84, 6.2, 43.44], [-6.49, 4.34, 41.52], [-5.84, -4.23, 39.6], [-5.84, 6.2, 39.09], [-5.84, -4.23, 37.37], [-5.84, 6.21, 36.85], [-6.49, 4.35, 34.94], [-5.84, -4.22, 33.01], [-5.84, 6.21, 32.4], [-1.97, 6.95, 57.26], [-7.78, 0.61, 56.64], [-8.42, -1.25, 54.72], [-1.97, 6.95, 52.8], [-7.78, 0.61, 52.29], [-1.97, 6.95, 50.55], [-7.78, 0.61, 50.04], [-8.42, -1.25, 48.12], [-1.97, 6.95, 46.2], [-7.78, 0.61, 45.69], [-1.97, 6.95, 43.95], [-7.78, 0.61, 43.44], [-8.42, -1.25, 41.52], [-1.97, 6.95, 39.6], [-7.78, 0.61, 39.09], [-1.97, 6.95, 37.37], [-7.78, 0.62, 36.85], [-8.43, -1.26, 34.94], [-1.97, 6.96, 33.04], [-7.78, 0.63, 32.43], [-3.26, -2.0, 57.26], [-3.26, 8.44, 56.64], [-3.9, 6.58, 54.72], [-3.26, -2.0, 52.8], [-3.26, 8.44, 52.29], [-3.26, -2.0, 50.55], [-3.26, 8.44, 50.04], [-3.9, 6.58, 48.12], [-3.26, -2.0, 46.2], [-3.26, 8.44, 45.69], [-3.26, -2.0, 43.95], [-3.26, 8.44, 43.44], [-3.9, 6.58, 41.52], [-3.26, -2.0, 39.6], [-3.26, 8.44, 39.09], [-3.26, -2.0, 37.37], [-3.26, 8.45, 36.85], [-3.9, 6.58, 34.94], [-3.26, -2.0, 33.04], [-3.26, 8.44, 32.4], [-6.49, -0.88, 57.26], [-4.55, -0.51, 56.64], [-5.2, -2.37, 54.72], [-6.49, -0.88, 52.8], [-4.55, -0.51, 52.29], [-6.49, -0.88, 50.55], [-4.55, -0.51, 50.04], [-5.2, -2.37, 48.12], [-6.49, -0.88, 46.2], [-4.55, -0.51, 45.69], [-6.49, -0.88, 43.95], [-4.55, -0.51, 43.44], [-5.2, -2.37, 41.52], [-6.49, -0.88, 39.6], [-4.55, -0.51, 39.09], [-6.49, -0.88, 37.37], [-4.55, -0.5, 36.85], [-5.2, -2.37, 34.94], [-6.5, -0.87, 33.05], [-4.56, -0.51, 32.43]], "relaxed_positions_A": [[-3.87, -2.25, 6.74], [-5.81, -1.13, 7.8], [-5.81, -1.12, 10.09], [-3.87, -2.24, 11.52], [-3.87, 0.0, 12.95], [-5.81, -3.36, 15.24], [-3.87, -2.24, 16.29], [-3.87, 0.0, 19.61], [-3.87, -2.24, 20.66], [-3.87, -2.24, 22.95], [-5.81, -3.36, 24.38], [-5.81, -1.12, 25.81], [-5.81, -1.13, 28.09], [-5.8, -3.37, 29.16], [-5.81, 1.1, 6.74], [-7.75, 2.22, 7.8], [-7.75, 2.24, 10.09], [-5.81, 1.12, 11.52], [-5.81, 3.36, 12.95], [-7.75, 0.0, 15.24], [-5.81, 1.12, 16.29], [-5.81, 3.36, 19.61], [-5.81, 1.12, 20.66], [-5.81, 1.12, 22.95], [-7.75, 0.0, 24.38], [-7.75, 2.24, 25.81], [-7.76, 2.23, 28.1], [-7.75, -0.02, 29.13], [-1.93, 1.1, 6.74], [-3.87, 2.22, 7.8], [-3.87, 2.24, 10.09], [-1.94, 1.12, 11.52], [-1.94, 3.36, 12.95], [-3.87, 0.0, 15.24], [-1.94, 1.12, 16.29], [-1.94, 3.36, 19.61], [-1.94, 1.12, 20.66], [-1.94, 1.12, 22.95], [-3.87, 0.0, 24.38], [-3.87, 2.24, 25.81], [-3.88, 2.24, 28.1], [-3.87, 0.0, 29.14], [-3.87, 4.46, 6.74], [-5.81, 5.58, 7.8], [-5.81, 5.59, 10.09], [-3.87, 4.47, 11.52], [-3.87, 6.71, 12.95], [-5.81, 3.36, 15.24], [-3.87, 4.47, 16.29], [-3.87, 6.71, 19.61], [-3.87, 4.47, 20.66], [-3.87, 4.47, 22.95], [-5.81, 3.36, 24.38], [-5.81, 5.59, 25.81], [-5.81, 5.59, 28.09], [-5.82, 3.36, 29.14], [-7.74, 4.46, 6.74], [-7.75, -4.49, 7.8], [-7.75, -4.47, 10.09], [-7.75, 4.47, 11.52], [-5.81, -3.36, 12.95], [0.0, 0.0, 15.24], [-7.75, 4.47, 16.29], [-5.81, -3.36, 19.61], [-7.75, 4.47, 20.66], [-7.75, 4.47, 22.95], [0.0, 0.0, 24.38], [-7.75, -4.47, 25.82], [-7.75, -4.48, 28.11], [-0.01, -0.01, 29.16], [-7.74, -2.25, 6.74], [-1.93, 5.58, 7.8], [-1.94, 5.59, 10.09], [-7.75, -2.24, 11.52], [-7.75, 0.0, 12.95], [-1.94, 3.36, 15.24], [-7.75, -2.24, 16.29], [-7.75, 0.0, 19.61], [-7.75, -2.24, 20.66], [-7.75, -2.24, 22.95], [-1.94, 3.36, 24.38], [-1.94, 5.59, 25.81], [-1.94, 5.59, 28.09], [-1.94, 3.36, 29.16], [-1.93, 7.81, 6.74], [-1.93, -1.13, 7.8], [-1.94, -1.12, 10.09], [-1.94, 7.83, 11.52], [0.0, 0.0, 12.95], [-3.87, 6.71, 15.24], [-1.94, 7.83, 16.29], [0.0, 0.0, 19.61], [-1.94, 7.83, 20.66], [-1.94, 7.83, 22.95], [-3.87, 6.71, 24.38], [-1.94, -1.12, 25.81], [-1.94, -1.13, 28.09], [-3.88, 6.7, 29.15], [-0.68, 0.24, 57.28], [-8.43, 3.97, 56.66], [-9.07, 2.11, 54.74], [-0.68, 0.24, 52.83], [-8.43, 3.97, 52.31], [-0.68, 0.24, 50.57], [-8.42, 3.97, 50.06], [-9.07, 2.11, 48.14], [-0.68, 0.24, 46.22], [-8.43, 3.97, 45.71], [-0.68, 0.24, 43.98], [-8.42, 3.97, 43.46], [-9.07, 2.11, 41.54], [-0.68, 0.24, 39.62], [-8.43, 3.97, 39.11], [-0.68, 0.24, 37.37], [-8.43, 3.97, 36.86], [-9.07, 2.11, 34.94], [-0.67, 0.24, 33.0], [-8.41, 3.97, 32.42], [-3.91, 1.36, 57.28], [-1.97, 1.73, 56.66], [-2.61, -0.13, 54.74], [-3.91, 1.36, 52.83], [-1.97, 1.73, 52.31], [-3.9, 1.36, 50.57], [-1.97, 1.73, 50.06], [-2.61, -0.13, 48.14], [-3.91, 1.36, 46.22], [-1.97, 1.73, 45.71], [-3.9, 1.36, 43.98], [-1.97, 1.73, 43.46], [-2.61, -0.13, 41.54], [-3.91, 1.36, 39.62], [-1.97, 1.73, 39.11], [-3.9, 1.36, 37.37], [-1.97, 1.73, 36.86], [-2.61, -0.13, 34.93], [-3.9, 1.35, 33.04], [-1.97, 1.72, 32.41], [-7.13, 2.48, 57.28], [-5.2, 2.85, 56.66], [-5.84, 0.99, 54.74], [-7.13, 2.48, 52.83], [-5.2, 2.85, 52.31], [-7.13, 2.48, 50.57], [-5.2, 2.85, 50.06], [-5.84, 0.99, 48.14], [-7.13, 2.48, 46.22], [-5.2, 2.85, 45.71], [-7.13, 2.48, 43.98], [-5.2, 2.85, 43.46], [-5.84, 0.99, 41.54], [-7.13, 2.48, 39.62], [-5.2, 2.85, 39.11], [-7.13, 2.48, 37.37], [-5.2, 2.85, 36.86], [-5.84, 0.99, 34.95], [-7.13, 2.49, 33.05], [-5.18, 2.84, 32.45], [-1.32, 3.6, 57.28], [-7.13, -2.74, 56.66], [-7.78, -4.6, 54.74], [-1.32, 3.6, 52.83], [-7.13, -2.74, 52.31], [-1.32, 3.6, 50.57], [-7.13, -2.74, 50.06], [-7.78, -4.6, 48.14], [-1.32, 3.6, 46.22], [-7.13, -2.74, 45.71], [-1.32, 3.6, 43.98], [-7.13, -2.74, 43.46], [-7.78, -4.6, 41.54], [-1.32, 3.6, 39.62], [-7.13, -2.74, 39.11], [-1.32, 3.6, 37.37], [-7.13, -2.74, 36.86], [-7.78, -4.6, 34.92], [-1.33, 3.59, 33.0], [-7.14, -2.73, 32.42], [-4.55, 4.71, 57.28], [-2.61, 5.09, 56.66], [-3.26, 3.23, 54.74], [-4.55, 4.72, 52.83], [-2.61, 5.09, 52.31], [-4.55, 4.72, 50.57], [-2.61, 5.09, 50.06], [-3.26, 3.22, 48.14], [-4.55, 4.72, 46.22], [-2.61, 5.09, 45.71], [-4.55, 4.72, 43.98], [-2.61, 5.09, 43.46], [-3.26, 3.22, 41.54], [-4.55, 4.72, 39.62], [-2.61, 5.09, 39.11], [-4.55, 4.72, 37.37], [-2.61, 5.09, 36.86], [-3.25, 3.22, 34.93], [-4.55, 4.72, 33.04], [-2.62, 5.1, 32.42], [-5.84, -4.23, 57.28], [-5.84, 6.2, 56.66], [-6.49, 4.35, 54.74], [-5.84, -4.23, 52.83], [-5.84, 6.21, 52.31], [-5.84, -4.23, 50.57], [-5.84, 6.21, 50.06], [-6.49, 4.34, 48.14], [-5.84, -4.23, 46.22], [-5.84, 6.21, 45.71], [-5.84, -4.23, 43.98], [-5.84, 6.21, 43.46], [-6.49, 4.34, 41.54], [-5.84, -4.23, 39.62], [-5.84, 6.21, 39.11], [-5.84, -4.23, 37.37], [-5.84, 6.21, 36.86], [-6.49, 4.35, 34.94], [-5.84, -4.22, 33.01], [-5.84, 6.2, 32.42], [-1.97, 6.95, 57.28], [-7.78, 0.61, 56.66], [-8.42, -1.25, 54.74], [-1.97, 6.95, 52.83], [-7.78, 0.61, 52.31], [-1.97, 6.95, 50.57], [-7.78, 0.61, 50.06], [-8.42, -1.25, 48.14], [-1.97, 6.95, 46.22], [-7.78, 0.61, 45.71], [-1.97, 6.95, 43.98], [-7.78, 0.61, 43.46], [-8.42, -1.25, 41.54], [-1.97, 6.95, 39.62], [-7.78, 0.61, 39.11], [-1.97, 6.95, 37.37], [-7.78, 0.61, 36.86], [-8.43, -1.25, 34.94], [-1.97, 6.96, 33.04], [-7.78, 0.63, 32.45], [-3.26, -2.0, 57.28], [-3.26, 8.44, 56.66], [-3.9, 6.58, 54.74], [-3.26, -1.99, 52.83], [-3.26, 8.44, 52.31], [-3.26, -2.0, 50.57], [-3.26, 8.44, 50.06], [-3.9, 6.58, 48.14], [-3.26, -1.99, 46.22], [-3.26, 8.44, 45.71], [-3.26, -2.0, 43.98], [-3.26, 8.44, 43.46], [-3.9, 6.58, 41.54], [-3.26, -1.99, 39.62], [-3.26, 8.44, 39.11], [-3.26, -1.99, 37.37], [-3.26, 8.44, 36.86], [-3.91, 6.58, 34.94], [-3.26, -2.0, 33.04], [-3.26, 8.44, 32.42], [-6.49, -0.88, 57.28], [-4.55, -0.51, 56.66], [-5.19, -2.36, 54.74], [-6.49, -0.88, 52.83], [-4.55, -0.5, 52.31], [-6.49, -0.88, 50.57], [-4.55, -0.5, 50.06], [-5.19, -2.37, 48.14], [-6.49, -0.88, 46.22], [-4.55, -0.5, 45.71], [-6.49, -0.88, 43.98], [-4.55, -0.5, 43.46], [-5.19, -2.37, 41.54], [-6.49, -0.88, 39.62], [-4.55, -0.5, 39.11], [-6.49, -0.88, 37.37], [-4.55, -0.5, 36.86], [-5.2, -2.37, 34.94], [-6.5, -0.88, 33.05], [-4.56, -0.52, 32.45]], "largest_force_eV_per_A": 0.022}, "notes_on_the_results": {"warnings": ["In the slab of Hf₂N₂S, the elements' potentials have shifted from the bulk's by amounts that differ by 0.45 eV, and their mean places its edges."]}, "run_times": ["structure search with the learned potential PET-MAD and D3 (278 atoms): 421 s on 16 vCPUs (AMD EPYC).", "r²SCAN+rVV10 potentials and edges of a bulk crystal in our DFT code, 2 runs (5 to 7 atoms): 5 to 10 s each on 16 vCPUs (AMD EPYC).", "HSE06 band edges of a bulk crystal in our DFT code, 2 runs (5 to 7 atoms): 7 to 10 s each on 16 vCPUs (AMD EPYC).", "r²SCAN+rVV10 relaxation of a slab in our DFT code, 3 runs (98 to 278 atoms): 119 to 1,040 s each on 16 vCPUs (AMD EPYC).", "r²SCAN+rVV10 single point of a slab in our DFT code (278 atoms): 1,212 s on 60 vCPUs (Intel Xeon).", "r²SCAN+rVV10 single point of a slab in our DFT code, 2 runs (98 to 180 atoms): 243 to 569 s each on 16 vCPUs (AMD EPYC, Intel Xeon)."]}